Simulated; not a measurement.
{"formula": "Hf4IrPt3", "space_group": "Pmm2", "property": "plasma frequency and Fermi velocity", "method": {"name": "r²SCAN", "program": "The DFT code and BoltzTraP2 26.3.1", "known_error": "In our tests on 28 metals, its plasma frequencies missed the measured ones by 13% in the median and were mostly too high, most of all in the magnets Fe and FeSn, at 1.7 and 2.6 times the measured."}, "notes": ["BoltzTraP2 interpolated the bands from 1595 irreducible k-points. The sums over the Fermi surface are at 300 K, without spin–orbit coupling. The plasma frequency is Drude's, unscreened. All electrons are taken to have one mean free path λ, which isn't calculated. Correlations that make electrons heavier are left out."], "values": {"plasma_frequency_eV": 3.72, "rms_fermi_velocity_1e5_m_per_s": 4.0, "resistivity_times_mean_free_path_1e-16_ohm_m2": 15.7, "lowest_plasma_frequency_eV": 3.33, "highest_plasma_frequency_eV": 3.92, "resistivity_times_mean_free_path_along_best_axis_1e-16_ohm_m2": 14.4, "resistivity_times_mean_free_path_along_worst_axis_1e-16_ohm_m2": 18.2}, "structure": {"cell": {"a": 3.353, "b": 4.294, "c": 10.271}, "sites": [["Hf", "1a", 0, 0, 0], ["Hf", "1b", 0, 0.5, 0.2901], ["Hf", "1c", 0.5, 0, 0.5091], ["Hf", "1d", 0.5, 0.5, 0.7892], ["Ir", "1a", 0, 0, 0.7408], ["Pt", "1b", 0, 0.5, 0.5542], ["Pt", "1c", 0.5, 0, 0.241], ["Pt", "1d", 0.5, 0.5, 0.0573]], "relaxed_in": "r²SCAN", "starting_structure": "a guess, made by putting other elements into another crystal's structure, and relaxing or resizing it with learned potentials"}, "ground_state": {"method": "r²SCAN", "program": "dft", "energy_above_hull_meV_per_atom": 9, "magnetic_order": "none"}, "notes_on_the_results": {"notes": ["The plasma frequency is 3.92 eV along b, 3.88 along a and 3.33 along c, with a root mean square of 3.72. On their own k-mesh, these sums have 0.61 states per eV and atom at the Fermi level.", "The resistivity times λ is 14.4 × 10⁻¹⁶ Ω m² along a, 14.9 along b and 18.2 along c, with a harmonic mean of 15.7."]}, "run_times": {"this_property": ["r²SCAN single point with band energies (8 atoms, 294 k-points, bands at 100 k-points): 37 s on 4 vCPUs (AMD EPYC).", "r²SCAN single point with band energies, 7 runs (8 atoms, 294 k-points): from 17 s (bands at 252 k-points) to 33 s (bands at 797 k-points) on 16 vCPUs, summing to 3.1 min.", "BoltzTraP2, band interpolation and Boltzmann transport, 4 runs (8 atoms, 7 bands): from 6 s (630 irreducible k-points) to 23 s (1,595 irreducible k-points) on 4 vCPUs (AMD EPYC), summing to 43 s.", "Together these used 55 vCPU-minutes."]}}